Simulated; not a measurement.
{"material": "Pmc2₁ AlInN₂(010) [wurtzite (10-10)] on P4₂/mnm GeO₂(110)", "family": "junctions of semiconductors and insulators", "design": {"substrate": "GeO2", "film": "AlInN2", "fit": 1}, "method": "One abrupt interface between two stoichiometric slabs in vacuum, at 0 K, with the film strained to the substrate. Indices are on the axes of each space group's standard setting. Each crystal was relaxed beforehand in r²SCAN+rVV10 in VASP. The learned potential PET-MAD ranked its faces and endings, and with D3 chose the arrangement, and but for magnetic metals and some other magnets set the film's thinning and inner displacements and each slab's far face, which DFT holds as they are. r²SCAN+rVV10 in our DFT code (PAW, 480 eV, dipole correction) relaxed up to 6 Å on each side of the interface, and the same atoms of each slab alone, for up to three pairs of endings. The values are those of the pair with the highest work of separation less the cost of its two cuts, which is the potential's less what the bare slabs gain in DFT. Band edges are those of the unstrained bulk crystals in HSE06, plus any spin–orbit shift from r²SCAN in VASP, lined up by the atoms' potentials in each slab's middle, and followed to the interface along any field there.", "check_against_measurements": {"summary": "The valence offsets were compared with published measurements on 103 pairs, whatever face was measured, and the conduction offsets on 40, many of them derived from measured gaps. They were 0.91 and 0.93 eV off (root mean square). Half of the valence offsets were within 0.38 eV, but 19 missed by over 1 eV, and the worst by 3.9 eV. Sorted afterwards, those with a face that is said to be made neutral by a partly filled plane, or with a warning of a field, did no better than predicting no change, and those with a gap of over 6 eV were about 1.2 eV off. The work and the dipole are unchecked. About a fifth of the library was added after this comparison: most of its magnets, ordered alloys and semimetals, every crystal of over 24 atoms, and those with Pr, Nd or a noble gas.", "properties": {"valence offset": {"bar": "missed, with a mean error in a change of 0.92 eV, against a bar of 0.35 and 1.76 for predicting no change", "least_change_taken_as_resolved": "0.95 eV"}, "conduction offset": {"bar": "missed, with a mean error in a change of 0.70 eV, against a bar of 0.35 and 1.42 for predicting no change", "least_change_taken_as_resolved": "0.95 eV"}}}, "warnings": ["Under this face, AlInN₂'s ordered cell has planes with unlike shares of In and Al, where a random alloy's are alike. So its bare levels and the values belong to this ordering and ending, and needn't be the alloy's.", "AlInN₂ is a small ordered cell, which stands for a crystal whose mixed atoms are usually disordered. Its gap and band edges may differ from a random one's by a few tenths of an eV.", "Nothing tests how far the two crystals would react in time, or whether this interface could be grown. Other faces, endings or oxygen contents can give very different values."], "caution": "Some of these results are doubtful; see the notes after them.", "substrate": {"formula": "GeO2", "space_group": "P4_2/mnm", "lattice_lengths_A": [4.4, 4.4, 2.875], "face": "(110)", "cells_in_the_ending": 1, "outer_planes_before_relaxing": "O, Ge₂O₂ at 1.2 Å, O at 2.4 Å", "on_the_relaxed_bare_face": "each element's outermost atom lies at a depth of 0.0 Å for O and 1.1 Å for Ge", "hse06_gap_eV": 3.75, "r2scan_rvv10_gap_without_spin_orbit_coupling_eV": 2.51, "spin_orbit_coupling_included": true, "bare_ionisation_energy_eV": 9.38, "bare_electron_affinity_eV": 5.63}, "film": {"formula": "AlInN2", "space_group": "Pmc2_1", "lattice_lengths_A": [3.288, 5.762, 5.368], "face": "(010)", "cells_in_the_ending": 1, "outer_planes_before_relaxing": "InN, AlN at 1.0 Å, AlN at 2.7 Å", "on_the_relaxed_bare_face": "each element's outermost atom lies at a depth of 0.0 Å for N, 0.1 Å for In and 0.8 Å for Al", "note": "The lattice lengths are the unstrained crystal's, and the bare levels the strained film's.", "hse06_gap_eV": 2.51, "r2scan_rvv10_gap_without_spin_orbit_coupling_eV": 1.75, "spin_orbit_coupling_included": true, "bare_ionisation_energy_eV": 6.14, "bare_electron_affinity_eV": 3.63}, "fit": "4 cells of AlInN₂(010) on 4 of GeO₂(110), with [10-1] along [1-10], in 71.6 Å² and 272 atoms; the film is strained by +3.9% and −2.4% in the plane and −0.3% along its normal", "values": {"valence_offset_eV": 1.77, "conduction_offset_eV": 0.54, "work_of_separation_J_per_m2": 0.88, "shortest_distance_across_A": 2.13, "interface_dipole_eV": -1.47, "alignment": "staggered (type II), with the lower conduction edge in GeO₂ and the higher valence edge in AlInN₂"}, "standard_errors": {}, "definitions": {"valence_offset_eV": "The film's valence edge less the substrate's.", "conduction_offset_eV": "The film's conduction edge less the substrate's.", "work_of_separation_J_per_m2": "The energy to part the interface into two relaxed slabs, with the film still strained.", "shortest_distance_across_A": "The shortest distance between an atom of the substrate and one of the film.", "interface_dipole_eV": "How far joining raises the film's levels against the substrate's, from where a common vacuum level puts them."}, "search": ["the learned potential PET-MAD, with D3's dispersion, relaxed 32 placings, and has a work of separation of 0.76 J/m² for this one", "GeO₂ ends, before relaxing and in one cell of its face, in O, Ge₂O₂ at 1.2 Å, O at 2.4 Å", "AlInN₂ ends, before relaxing and in one cell of its face, in InN, AlN at 1.0 Å, AlN at 2.7 Å", "AlInN₂'s indices are on its ordered cell's axes, and its (010) is the (10-10) face of its parent wurtzite"], "other_endings": [], "bonding": "shortest distance across 2.13 Å (In–O, the film's atom first); contacts within 1.17 times their covalent radii and 0.7 Å of both atoms' shortest: In–O 4.2 per nm² at 2.13–2.35 Å, In–Ge 1.4 per nm² at 2.62 Å", "structure": {"cell_A": [[0.0, 6.222, 0.0], [-11.501, 0.0, 0.0], [0.0, 0.0, 56.0]], "symbols": "O Ge Ge O O O O Ge Ge O O O O Ge Ge O O O O Ge Ge O O O O Ge Ge O O O O Ge Ge O O O O Ge Ge O O O O Ge Ge O O O O Ge Ge O O O O Ge Ge O O O O Ge Ge O O O O Ge Ge O O O O Ge Ge O O O O Ge Ge O O O O Ge Ge O O O O Ge Ge O O O O Ge Ge O O O O Ge Ge O O O O Ge Ge O O O O Ge Ge O O O O Ge Ge O O O O Ge Ge O O O O Ge Ge O O O O Ge Ge O O O In N Al N N Al N In In N Al N N Al N In In N Al N N Al N In In N Al N N Al N In In N Al N N Al N In In N Al N N Al N In In N Al N N Al N In In N Al N N Al N In In N Al N N Al N In In N Al N N Al N In In N Al N N Al N In In N Al N N Al N In In N Al N N Al N In In N Al N N Al N In In N Al N N Al N In In N Al N N Al N In", "substrate_atoms": 144, "positions_from_the_learned_potential_A": [[-8.63, 0.0, 7.58], [-8.63, 3.11, 8.97], [-7.19, 6.22, 8.66], [-7.19, 1.96, 8.68], [-7.19, 4.26, 8.67], [-8.63, 6.22, 10.02], [-8.63, 3.11, 10.76], [-8.63, 6.22, 11.89], [-7.19, 3.11, 12.0], [-7.19, 5.0, 11.95], [-7.19, 1.22, 11.95], [-8.63, 3.11, 13.16], [-8.63, 0.0, 13.85], [-8.63, 3.11, 15.06], [-7.19, 0.0, 15.06], [-7.19, 1.9, 15.06], [-7.19, 4.32, 15.06], [-8.63, 0.0, 16.27], [-8.63, 3.11, 16.96], [-8.63, 0.0, 18.17], [-7.19, 3.11, 18.17], [-7.19, 5.01, 18.17], [-7.19, 1.21, 18.17], [-8.63, 3.11, 19.38], [-8.63, 0.0, 20.07], [-8.63, 3.11, 21.3], [-7.19, 6.22, 21.21], [-7.18, 1.89, 21.3], [-7.19, 4.34, 21.29], [-8.62, 0.01, 22.49], [-8.62, 3.1, 23.21], [-8.63, 6.2, 24.27], [-7.2, 3.12, 24.54], [-7.19, 5.09, 24.61], [-7.17, 1.18, 24.57], [-8.62, 3.06, 25.64], [-5.75, 0.0, 7.58], [-5.75, 3.11, 8.97], [-4.32, 6.22, 8.66], [-4.31, 1.96, 8.68], [-4.31, 4.26, 8.67], [-5.75, 6.22, 10.02], [-5.75, 3.11, 10.76], [-5.75, 6.22, 11.89], [-4.31, 3.11, 12.0], [-4.31, 5.0, 11.95], [-4.31, 1.22, 11.95], [-5.75, 3.11, 13.16], [-5.75, 0.0, 13.85], [-5.75, 3.11, 15.06], [-4.31, 0.0, 15.06], [-4.31, 1.9, 15.06], [-4.31, 4.32, 15.06], [-5.75, 0.0, 16.27], [-5.75, 3.11, 16.96], [-5.75, 0.0, 18.17], [-4.31, 3.11, 18.17], [-4.31, 5.01, 18.17], [-4.31, 1.21, 18.17], [-5.75, 3.11, 19.38], [-5.75, 0.0, 20.07], [-5.76, 3.11, 21.28], [-4.31, 0.0, 21.22], [-4.31, 1.89, 21.31], [-4.31, 4.33, 21.3], [-5.76, 6.21, 22.47], [-5.77, 3.14, 23.21], [-5.74, 0.06, 24.25], [-4.32, 3.14, 24.45], [-4.3, 5.11, 24.58], [-4.31, 1.22, 24.46], [-5.7, 3.25, 25.63], [-2.88, 0.0, 7.58], [-2.88, 3.11, 8.97], [-1.44, 6.22, 8.66], [-1.44, 1.96, 8.68], [-1.44, 4.26, 8.67], [-2.87, 6.22, 10.02], [-2.88, 3.11, 10.76], [-2.88, 6.22, 11.89], [-1.44, 3.11, 12.0], [-1.44, 5.0, 11.95], [-1.44, 1.22, 11.95], [-2.88, 3.11, 13.16], [-2.88, 0.0, 13.85], [-2.88, 3.11, 15.06], [-1.44, 0.0, 15.06], [-1.44, 1.9, 15.06], [-1.44, 4.32, 15.06], [-2.88, 0.0, 16.27], [-2.88, 3.11, 16.96], [-2.88, 0.0, 18.17], [-1.44, 3.11, 18.17], [-1.44, 5.01, 18.17], [-1.44, 1.21, 18.17], [-2.88, 3.11, 19.38], [-2.88, 0.0, 20.07], [-2.88, 3.11, 21.27], [-1.44, 0.0, 21.22], [-1.44, 1.89, 21.31], [-1.43, 4.33, 21.31], [-2.88, 6.22, 22.47], [-2.87, 3.13, 23.2], [-2.87, 0.02, 24.26], [-1.42, 3.1, 24.46], [-1.43, 5.03, 24.49], [-1.45, 1.15, 24.54], [-2.86, 3.16, 25.59], [-0.0, 0.0, 7.58], [-0.0, 3.11, 8.97], [-10.07, 6.22, 8.66], [-10.06, 1.96, 8.68], [-10.07, 4.26, 8.67], [-11.5, 6.22, 10.02], [-0.0, 3.11, 10.76], [-0.0, 6.22, 11.89], [-10.06, 3.11, 12.0], [-10.06, 5.0, 11.95], [-10.06, 1.22, 11.95], [0.0, 3.11, 13.16], [0.0, 0.0, 13.85], [0.0, 3.11, 15.06], [-10.06, 0.0, 15.06], [-10.06, 1.9, 15.06], [-10.06, 4.32, 15.06], [0.0, 0.0, 16.27], [0.0, 3.11, 16.96], [0.0, 0.0, 18.17], [-10.06, 3.11, 18.17], [-10.06, 5.01, 18.17], [-10.06, 1.21, 18.17], [0.0, 3.11, 19.38], [0.0, 0.0, 20.07], [-11.5, 3.11, 21.28], [-10.07, 6.22, 21.22], [-10.06, 1.89, 21.3], [-10.07, 4.33, 21.31], [-11.5, 0.01, 22.48], [-11.48, 3.08, 23.23], [-0.01, 6.17, 24.27], [-10.05, 3.1, 24.55], [-10.08, 5.02, 24.52], [-10.07, 1.11, 24.64], [-0.03, 2.99, 25.67], [-10.28, 3.74, 48.24], [-11.4, 2.04, 48.42], [-1.58, 2.37, 47.64], [-2.59, 0.76, 47.4], [-1.15, 3.12, 45.88], [-0.15, 4.72, 45.66], [-1.31, 5.98, 44.85], [-0.12, 1.62, 44.79], [-10.19, 3.94, 42.76], [-11.38, 2.08, 42.69], [-1.58, 2.39, 41.83], [-2.59, 0.78, 41.67], [-1.15, 3.12, 40.14], [-0.14, 4.72, 39.98], [-1.31, 5.97, 39.12], [-0.13, 1.6, 39.04], [-10.19, 3.94, 37.02], [-11.38, 2.08, 36.95], [-1.58, 2.39, 36.08], [-2.59, 0.78, 35.92], [-1.15, 3.12, 34.39], [-0.14, 4.72, 34.24], [-1.31, 5.97, 33.37], [-0.13, 1.6, 33.3], [-10.21, 3.97, 31.27], [-11.38, 2.12, 31.23], [-1.57, 2.41, 30.36], [-2.57, 0.78, 30.18], [-1.16, 3.2, 28.68], [-0.16, 4.83, 28.41], [-1.27, 6.09, 27.59], [-0.19, 1.67, 27.59], [-1.65, 5.3, 48.24], [-2.77, 3.59, 48.42], [-4.45, 3.93, 47.64], [-5.46, 2.32, 47.4], [-4.02, 4.67, 45.88], [-3.02, 0.05, 45.66], [-4.18, 1.32, 44.85], [-2.99, 3.17, 44.79], [-1.56, 5.49, 42.76], [-2.75, 3.64, 42.69], [-4.46, 3.95, 41.83], [-5.46, 2.34, 41.67], [-4.03, 4.67, 40.14], [-3.02, 0.06, 39.98], [-4.19, 1.3, 39.12], [-3.0, 3.16, 39.04], [-1.56, 5.49, 37.02], [-2.75, 3.64, 36.95], [-4.46, 3.95, 36.08], [-5.46, 2.34, 35.92], [-4.03, 4.67, 34.39], [-3.02, 0.06, 34.24], [-4.19, 1.3, 33.37], [-3.0, 3.16, 33.3], [-1.56, 5.49, 31.28], [-2.75, 3.64, 31.22], [-4.44, 3.93, 30.37], [-5.44, 2.31, 30.24], [-4.0, 4.62, 28.64], [-2.99, 0.04, 28.42], [-4.21, 1.23, 27.71], [-3.06, 2.97, 27.73], [-4.53, 0.63, 48.24], [-5.64, 5.15, 48.42], [-7.33, 5.48, 47.64], [-8.34, 3.88, 47.4], [-6.9, 0.0, 45.88], [-5.9, 1.61, 45.66], [-7.06, 2.87, 44.85], [-5.87, 4.73, 44.79], [-4.44, 0.82, 42.76], [-5.63, 5.19, 42.69], [-7.33, 5.5, 41.83], [-8.34, 3.89, 41.67], [-6.9, 0.0, 40.14], [-5.9, 1.61, 39.98], [-7.06, 2.86, 39.12], [-5.88, 4.71, 39.04], [-4.44, 0.82, 37.02], [-5.63, 5.19, 36.95], [-7.33, 5.5, 36.08], [-8.34, 3.89, 35.92], [-6.9, 0.0, 34.39], [-5.9, 1.61, 34.24], [-7.06, 2.86, 33.37], [-5.88, 4.71, 33.3], [-4.4, 0.81, 31.28], [-5.61, 5.19, 31.21], [-7.32, 5.47, 30.39], [-8.36, 3.9, 30.24], [-6.85, 6.13, 28.64], [-5.85, 1.52, 28.51], [-7.09, 2.79, 27.95], [-5.9, 4.46, 27.71], [-7.4, 2.19, 48.24], [-8.52, 0.48, 48.42], [-10.2, 0.82, 47.64], [-11.21, 5.43, 47.4], [-9.77, 1.56, 45.88], [-8.77, 3.16, 45.66], [-9.93, 4.43, 44.85], [-8.74, 0.06, 44.79], [-7.31, 2.38, 42.76], [-8.5, 0.53, 42.69], [-10.21, 0.84, 41.83], [-11.21, 5.45, 41.67], [-9.78, 1.56, 40.14], [-8.77, 3.17, 39.98], [-9.94, 4.41, 39.12], [-8.75, 0.05, 39.04], [-7.31, 2.38, 37.02], [-8.5, 0.53, 36.95], [-10.21, 0.84, 36.08], [-11.21, 5.45, 35.92], [-9.78, 1.56, 34.39], [-8.77, 3.17, 34.24], [-9.94, 4.41, 33.37], [-8.75, 0.05, 33.3], [-7.31, 2.39, 31.27], [-8.5, 0.54, 31.19], [-10.24, 0.87, 30.37], [-11.23, 5.49, 30.2], [-9.84, 1.63, 28.66], [-8.81, 3.22, 28.47], [-9.93, 4.53, 27.74], [-8.8, 0.01, 27.85]], "relaxed_positions_A": [[-8.63, 0.0, 7.58], [-8.63, 3.11, 8.97], [-7.19, 6.22, 8.66], [-7.19, 1.96, 8.68], [-7.19, 4.26, 8.67], [-8.63, 6.22, 10.02], [-8.63, 3.11, 10.76], [-8.63, 6.22, 11.89], [-7.19, 3.11, 12.0], [-7.19, 5.0, 11.95], [-7.19, 1.22, 11.95], [-8.63, 3.11, 13.16], [-8.63, 0.0, 13.85], [-8.63, 3.11, 15.06], [-7.19, 0.0, 15.06], [-7.19, 1.9, 15.06], [-7.19, 4.32, 15.06], [-8.63, 0.0, 16.27], [-8.63, 3.11, 16.96], [-8.63, 0.0, 18.17], [-7.19, 3.11, 18.17], [-7.19, 5.01, 18.17], [-7.19, 1.21, 18.17], [-8.63, 3.11, 19.38], [-8.63, 0.0, 20.07], [-8.63, 3.12, 21.35], [-7.24, 6.22, 21.31], [-7.18, 1.9, 21.3], [-7.18, 4.32, 21.28], [-8.62, 0.0, 22.52], [-8.63, 3.13, 23.23], [-8.63, 6.25, 24.93], [-7.19, 3.14, 24.52], [-7.11, 5.08, 24.56], [-7.1, 1.24, 24.55], [-8.63, 3.12, 25.65], [-5.75, 0.0, 7.58], [-5.75, 3.11, 8.97], [-4.32, 6.22, 8.66], [-4.31, 1.96, 8.68], [-4.31, 4.26, 8.67], [-5.75, 6.22, 10.02], [-5.75, 3.11, 10.76], [-5.75, 6.22, 11.89], [-4.31, 3.11, 12.0], [-4.31, 5.0, 11.95], [-4.31, 1.22, 11.95], [-5.75, 3.11, 13.16], [-5.75, 0.0, 13.85], [-5.75, 3.11, 15.06], [-4.31, 0.0, 15.06], [-4.31, 1.9, 15.06], [-4.31, 4.32, 15.06], [-5.75, 0.0, 16.27], [-5.75, 3.11, 16.96], [-5.75, 0.0, 18.17], [-4.31, 3.11, 18.17], [-4.31, 5.01, 18.17], [-4.31, 1.21, 18.17], [-5.75, 3.11, 19.38], [-5.75, 0.0, 20.07], [-5.76, 3.11, 21.3], [-4.32, 0.01, 21.22], [-4.31, 1.9, 21.29], [-4.32, 4.33, 21.28], [-5.73, 6.23, 22.46], [-5.74, 3.15, 23.21], [-5.75, 0.06, 24.23], [-4.32, 3.15, 24.44], [-4.3, 5.11, 24.55], [-4.3, 1.22, 24.45], [-5.69, 3.24, 25.65], [-2.88, 0.0, 7.58], [-2.88, 3.11, 8.97], [-1.44, 6.22, 8.66], [-1.44, 1.96, 8.68], [-1.44, 4.26, 8.67], [-2.87, 6.22, 10.02], [-2.88, 3.11, 10.76], [-2.88, 6.22, 11.89], [-1.44, 3.11, 12.0], [-1.44, 5.0, 11.95], [-1.44, 1.22, 11.95], [-2.88, 3.11, 13.16], [-2.88, 0.0, 13.85], [-2.88, 3.11, 15.06], [-1.44, 0.0, 15.06], [-1.44, 1.9, 15.06], [-1.44, 4.32, 15.06], [-2.88, 0.0, 16.27], [-2.88, 3.11, 16.96], [-2.88, 0.0, 18.17], [-1.44, 3.11, 18.17], [-1.44, 5.01, 18.17], [-1.44, 1.21, 18.17], [-2.88, 3.11, 19.38], [-2.88, 0.0, 20.07], [-2.87, 3.12, 21.3], [-1.43, 0.01, 21.22], [-1.44, 1.91, 21.29], [-1.44, 4.34, 21.29], [-2.88, 6.23, 22.45], [-2.87, 3.13, 23.2], [-2.88, 0.02, 24.26], [-1.43, 3.13, 24.48], [-1.45, 5.05, 24.47], [-1.46, 1.17, 24.51], [-2.88, 3.16, 25.6], [-0.0, 0.0, 7.58], [-0.0, 3.11, 8.97], [-10.07, 6.22, 8.66], [-10.06, 1.96, 8.68], [-10.07, 4.26, 8.67], [-11.5, 6.22, 10.02], [-0.0, 3.11, 10.76], [-0.0, 6.22, 11.89], [-10.06, 3.11, 12.0], [-10.06, 5.0, 11.95], [-10.06, 1.22, 11.95], [0.0, 3.11, 13.16], [0.0, 0.0, 13.85], [0.0, 3.11, 15.06], [-10.06, 0.0, 15.06], [-10.06, 1.9, 15.06], [-10.06, 4.32, 15.06], [0.0, 0.0, 16.27], [0.0, 3.11, 16.96], [0.0, 0.0, 18.17], [-10.06, 3.11, 18.17], [-10.06, 5.01, 18.17], [-10.06, 1.21, 18.17], [0.0, 3.11, 19.38], [0.0, 0.0, 20.07], [-11.49, 3.12, 21.31], [-10.01, 6.23, 21.31], [-10.07, 1.91, 21.31], [-10.07, 4.33, 21.29], [-11.52, 0.02, 22.45], [-11.52, 3.11, 23.23], [-0.0, 6.19, 24.23], [-10.08, 3.11, 24.54], [-10.16, 5.02, 24.55], [-10.15, 1.18, 24.53], [-0.06, 3.0, 25.71], [-10.33, 3.53, 48.19], [-11.44, 1.83, 48.37], [-1.63, 2.16, 47.59], [-2.64, 0.55, 47.35], [-1.2, 2.9, 45.83], [-0.19, 4.51, 45.61], [-1.36, 5.77, 44.8], [-0.16, 1.4, 44.74], [-10.24, 3.72, 42.72], [-11.43, 1.87, 42.64], [-1.63, 2.18, 41.78], [-2.64, 0.57, 41.62], [-1.2, 2.9, 40.09], [-0.19, 4.51, 39.93], [-1.36, 5.76, 39.07], [-0.18, 1.39, 38.99], [-10.24, 3.72, 36.97], [-11.43, 1.87, 36.9], [-1.63, 2.18, 36.03], [-2.64, 0.57, 35.88], [-1.2, 2.9, 34.34], [-0.19, 4.51, 34.19], [-1.36, 5.76, 33.32], [-0.18, 1.39, 33.25], [-10.27, 3.75, 31.23], [-11.43, 1.89, 31.16], [-1.62, 2.2, 30.3], [-2.62, 0.57, 30.12], [-1.23, 2.99, 28.63], [-0.27, 4.63, 28.37], [-1.33, 5.92, 27.54], [-0.22, 1.51, 27.51], [-1.7, 5.09, 48.19], [-2.82, 3.38, 48.37], [-4.5, 3.72, 47.59], [-5.51, 2.11, 47.35], [-4.07, 4.46, 45.83], [-3.07, -0.16, 45.61], [-4.23, 1.11, 44.8], [-3.04, 2.96, 44.74], [-1.61, 5.28, 42.72], [-2.8, 3.43, 42.64], [-4.51, 3.74, 41.78], [-5.51, 2.13, 41.62], [-4.08, 4.46, 40.09], [-3.07, -0.15, 39.93], [-4.24, 1.09, 39.07], [-3.05, 2.95, 38.99], [-1.61, 5.28, 36.97], [-2.8, 3.43, 36.9], [-4.51, 3.74, 36.03], [-5.51, 2.13, 35.88], [-4.08, 4.46, 34.34], [-3.07, -0.15, 34.19], [-4.24, 1.09, 33.32], [-3.05, 2.95, 33.25], [-1.63, 5.28, 31.23], [-2.8, 3.44, 31.17], [-4.51, 3.74, 30.31], [-5.49, 2.11, 30.17], [-4.05, 4.43, 28.6], [-3.05, -0.16, 28.36], [-4.27, 1.02, 27.64], [-3.13, 2.77, 27.68], [-4.58, 0.42, 48.19], [-5.69, 4.94, 48.37], [-7.38, 5.27, 47.59], [-8.39, 3.66, 47.35], [-6.95, -0.21, 45.83], [-5.95, 1.4, 45.61], [-7.11, 2.66, 44.8], [-5.92, 4.52, 44.74], [-4.49, 0.61, 42.72], [-5.67, 4.98, 42.64], [-7.38, 5.29, 41.78], [-8.39, 3.68, 41.62], [-6.95, -0.21, 40.09], [-5.94, 1.4, 39.93], [-7.11, 2.65, 39.07], [-5.93, 4.5, 38.99], [-4.49, 0.61, 36.97], [-5.67, 4.98, 36.9], [-7.38, 5.29, 36.03], [-8.39, 3.68, 35.88], [-6.95, -0.21, 34.34], [-5.94, 1.4, 34.19], [-7.11, 2.65, 33.32], [-5.93, 4.5, 33.25], [-4.46, 0.59, 31.23], [-5.68, 4.99, 31.16], [-7.39, 5.28, 30.3], [-8.4, 3.68, 30.21], [-6.93, 5.94, 28.58], [-5.9, 1.31, 28.46], [-7.11, 2.64, 27.96], [-5.92, 4.34, 27.61], [-7.45, 1.98, 48.19], [-8.57, 0.27, 48.37], [-10.25, 0.61, 47.59], [-11.26, 5.22, 47.35], [-9.82, 1.35, 45.83], [-8.82, 2.95, 45.61], [-9.98, 4.22, 44.8], [-8.79, -0.15, 44.74], [-7.36, 2.17, 42.72], [-8.55, 0.31, 42.64], [-10.26, 0.63, 41.78], [-11.26, 5.24, 41.62], [-9.83, 1.35, 40.09], [-8.82, 2.96, 39.93], [-9.99, 4.2, 39.07], [-8.8, -0.16, 38.99], [-7.36, 2.17, 36.97], [-8.55, 0.31, 36.9], [-10.26, 0.63, 36.03], [-11.26, 5.24, 35.88], [-9.83, 1.35, 34.34], [-8.82, 2.96, 34.19], [-9.99, 4.2, 33.32], [-8.8, -0.16, 33.25], [-7.35, 2.16, 31.23], [-8.56, 0.33, 31.14], [-10.27, 0.65, 30.27], [-11.28, 5.28, 30.14], [-9.87, 1.4, 28.57], [-8.86, 2.99, 28.46], [-9.98, 4.37, 27.9], [-8.79, -0.13, 27.54]], "largest_force_eV_per_A": 0.114}, "notes_on_the_results": {"warnings": ["The joined cell has next to no gap in r²SCAN, so the offsets depend on how the states there are filled."]}, "run_times": ["structure search with the learned potential PET-MAD and D3 (272 atoms): 1,827 s on 16 vCPUs (AMD EPYC).", "r²SCAN+rVV10 potentials and edges of a bulk crystal in our DFT code, 2 runs (6 to 8 atoms): 4 to 5 s each on 16 vCPUs (AMD EPYC).", "HSE06 band edges of a bulk crystal in our DFT code, 2 runs (6 to 8 atoms): 5 to 9 s each on 16 vCPUs (AMD EPYC).", "r²SCAN+rVV10 relaxation of a slab in our DFT code, 4 runs (128 to 272 atoms): 56 to 3,911 s each on 16 vCPUs (AMD EPYC).", "r²SCAN+rVV10 single point of a slab in our DFT code, 3 runs (128 to 272 atoms): 33 to 1,068 s each on 16 vCPUs (AMD EPYC, Intel Xeon)."]}